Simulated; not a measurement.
{"formula": "LaYRh4Si4", "space_group": "P4/mmm", "property": "orbital make-up of the electronic states", "method": {"name": "r²SCAN, with Löwdin's projections of the states", "program": "our DFT code", "known_error": "In our tests on 61 crystals, our DFT code and VASP agreed within 0.05 eV on a centre and 1 point on a share nine times in ten, but another choice of orbitals often changes a share by 10 to 60% of itself, and typically moves a centre by 0.1 eV, or by 0.3 for an early metal's d and 0.7 for a metal's p."}, "notes": ["Our DFT code projects the states on free atoms' orbitals, made orthogonal by Löwdin's method, and our own script averages over energy, so counts and shares are approximate.", "A shell's centre is the mean energy of the middle 80% of its filled states, over all its element's atoms, and its marks are the means around their 10% and 90% points. Its count includes its share of the bonds, so a formally empty shell has one too.", "Energies are from the Fermi level, and states are counted down to −12 eV, or −17 for La 5d, Y 4d and Si 3p. A shell may have gaps between its marks, so its centre is a mean and needn't be a level. Weight in a distant band can pull a mark far out, and the centre too.", "Densities of states are of both spins, and are converged to about 5%, except beside narrow peaks and in dips. Those at the Fermi level are averaged over about 0.1 eV, so beside a steep edge they take in its tail.", "The rest of the states lies in shells that aren't named, such as most elements' outer s, or in no orbital, as between the atoms. Most metals' empty p shells aren't projected on, so their neighbours' counts and shares take in part of that weight.", "The d shells of La and Y are wide enough to take in part of the neighbours' states, so their weight in the filled states and at the Fermi level can be too high.", "The f shell of La is empty in the free atom, so its count is mixed in from other states, and its weight in the filled states and at the Fermi level depends much on the projection."], "values": {"filled_shells": {"La 5d": {"electrons_per_atom": 2.2, "centre_eV": -3.07, "lower_mark_eV": -8.1, "upper_mark_eV": -0.5}, "La 4f": {"electrons_per_atom": 0.2, "centre_eV": -2.29, "lower_mark_eV": -5.7, "upper_mark_eV": -0.3}, "Y 4d": {"electrons_per_atom": 2.1, "centre_eV": -2.87, "lower_mark_eV": -7.9, "upper_mark_eV": -0.3}, "Rh 4d": {"electrons_per_atom": 8.3, "centre_eV": -3.48, "lower_mark_eV": -5.7, "upper_mark_eV": -1.7}, "Si 3p": {"electrons_per_atom": 2.8, "centre_eV": -3.92, "lower_mark_eV": -6.5, "upper_mark_eV": -1.1}}, "states_at_the_fermi_level_per_eV_per_atom": 0.46, "mean_states_per_eV_per_atom_in_ranges_from_the_fermi_level": {"−1.5 to 0 eV": 0.41, "−0.3 to 0 eV": 0.34, "0 to 0.3 eV": 0.51, "0 to 1.5 eV": 0.53}, "shares_at_the_fermi_level_percent": {"Rh 4d": 38, "Si 3p": 23, "La 5d": 15, "Y 4d": 14, "La 4f": 1, "the rest": 9}, "states_at_the_fermi_level_per_eV_per_atom_of_its_element": {"La 5d": 0.66, "La 4f": 0.066, "Y 4d": 0.65, "Rh 4d": 0.43, "Si 3p": 0.26}}, "structure": {"cell": {"a": 4.078, "c": 10.19}, "sites": [["La", "1a", 0, 0, 0], ["Y", "1d", 0.5, 0.5, 0.5], ["Rh", "4i", 0, 0.5, 0.2568], ["Si", "2g", 0, 0, 0.3809], ["Si", "2h", 0.5, 0.5, 0.135]], "relaxed_in": "r²SCAN", "starting_structure": "a guess, made by putting other elements into another crystal's structure, and relaxing or resizing it with learned potentials"}, "ground_state": {"method": "r²SCAN", "program": "our DFT code", "energy_above_hull_meV_per_atom": 1, "magnetic_order": "none"}, "notes_on_the_results": {"notes": ["Within 1.5 eV of the Fermi level the density of states, per eV and atom and averaged over about 0.1 eV, is highest (0.84) at +0.70 eV. It stays above half of that from −0.03 to +1.13 eV. Within 1.5 eV of the Fermi level it is lowest (0.31) at the upper end of that range."]}, "run_times": {"this_property": ["Our DFT code, r²SCAN single point with density of states (10 atoms, 324 k-points, 1,792-point k-mesh for the density of states): 15 s on 16 vCPUs (AMD EPYC)."]}}